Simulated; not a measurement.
{"formula": "AcPa9O20", "space_group": "P-1", "property": "plasma frequency and Fermi velocity", "method": {"name": "r²SCAN", "program": "The DFT code and BoltzTraP2 26.3.1", "known_error": "In our tests on 28 metals, its plasma frequencies missed the measured ones by 13% in the median and were mostly too high, most of all in the magnets Fe and FeSn, at 1.7 and 2.6 times the measured."}, "notes": ["BoltzTraP2 interpolated the bands from 722 irreducible k-points. The sums over the Fermi surface are at 300 K, without spin–orbit coupling. The plasma frequency is Drude's, unscreened. All electrons are taken to have one mean free path λ, which isn't calculated. Correlations that make electrons heavier are left out.", "In reality an actinide's 5f bands are much changed by spin–orbit coupling and by correlation, which are left out, so these figures are only a rough guide wherever those bands reach the Fermi level.", "These are the figures of the magnetic order that is given, and can change much with that order.", "The remaining notes are on the crystal's structure and ground state.", "Few compounds of Pa have been made, so a missing competing phase is likelier than usual.", "A partly filled 5f shell has several states in r²SCAN, and a calculation can end in one that is up to 0.1 eV per atom above the lowest, with another gap and another ranking of the magnetic orders.", "r²SCAN can give a metal moments that are too large, or that the real one lacks, and can choose the wrong order."], "caution": "Some of these results are doubtful; see the notes after them.", "structure": {"cell": {"a": 6.76, "b": 7.792, "c": 8.722, "alpha": 103.16, "beta": 97.48, "gamma": 106.6}, "sites": [["Ac", "1a", 0, 0, 0], ["Pa", "1c", 0, 0.5, 0], ["Pa", "2i", 0.2018, 0.401, 0.4018], ["Pa", "2i", 0.2016, 0.9007, 0.4028], ["Pa", "2i", 0.399, 0.7991, 0.7989], ["Pa", "2i", 0.4017, 0.3017, 0.8008], ["O", "2i", 0.0508, 0.24, 0.8415], ["O", "2i", 0.0529, 0.7052, 0.8381], ["O", "2i", 0.1471, 0.1742, 0.5494], ["O", "2i", 0.15, 0.6737, 0.5421], ["O", "2i", 0.2623, 0.6274, 0.2495], ["O", "2i", 0.2684, 0.1336, 0.2647], ["O", "2i", 0.3549, 0.5744, 0.9514], ["O", "2i", 0.3673, 0.0808, 0.9431], ["O", "2i", 0.4423, 0.5196, 0.6489], ["O", "2i", 0.4442, 0.026, 0.6451]], "relaxed_in": "r²SCAN", "starting_structure": "a guess, made by putting other elements into another crystal's structure, and relaxing or resizing it with learned potentials"}, "values": {"plasma_frequency_eV": 0.23, "rms_fermi_velocity_1e5_m_per_s": 0.5, "resistivity_times_mean_free_path_1e-16_ohm_m2": 524, "lowest_plasma_frequency_eV": 0.17, "highest_plasma_frequency_eV": 0.27, "resistivity_times_mean_free_path_along_best_axis_1e-16_ohm_m2": 391, "resistivity_times_mean_free_path_along_worst_axis_1e-16_ohm_m2": 817, "spin_polarisation_of_current_percent": 100}, "ground_state": {"method": "r²SCAN", "program": "dft", "energy_above_hull_meV_per_atom": 0, "magnetic_order": "ferromagnetic", "kind_of_order_is_decided_in_this_method": false}, "notes_on_the_results": {"notes": ["The plasma frequency is 0.27 eV at 12° from [1−1−1], 0.23 at 16° from the normal to the bc plane and 0.17 at 5° from [01−1], with a root mean square of 0.23.", "The resistivity times λ is 391 × 10⁻¹⁶ Ω m² at 14° from [1−1−1], 514 at 14° from the normal to the bc plane and 817 at 5° from [01−1], with a harmonic mean of 524.", "The mean plasma frequency is 0.23 eV for the majority spin and 0.01 eV for the minority spin, which add in squares. In these sums the two spins have 0.11 and 0.00 states per eV and atom. With one relaxation time, the current's spin polarisation is 100%, in favour of the majority spin.", "A plasma frequency under 0.2 eV may be mostly the k-mesh's noise.", "In this method it has few carriers, whose number rests on a slight overlap of the bands, so these figures are only rough.", "The remaining notes are on the crystal's structure and ground state.", "The ground state's moments on protactinium are the spins alone, without the orbital moments that spin–orbit coupling brings. The real moments on protactinium, and their order, may be quite different, or they may vanish.", "The magnetic order is undecided, since the lowest states are too close to rank with confidence.", "The gap depends on the order: in r²SCAN and on the same k-points, another state, with opposed spins and no net moment, has a gap of 0.20 eV.", "r²SCAN puts the filled 5f levels of protactinium too high and the empty ones too low, which can close a gap, and then makes its magnetic order unreliable. Such salts are usually insulators, so the real crystal may well have a gap.", "Spin–orbit coupling takes the ground state's density of states at the Fermi level from 0.18 to 0.85 per eV per atom. So large a change may come from a sharp peak, and is then unreliable.", "Spin–orbit coupling takes the ground state's largest spin moment from 0.72 to 0.37 μB."]}, "run_times": {"this_property": ["r²SCAN single point with band energies, 5 runs (30 atoms, 480 k-points, spin-polarised): from 46 min (bands at 320 k-points) to 56 min (bands at 722 k-points) on 16 vCPUs (Intel Xeon), summing to 4.2 h.", "BoltzTraP2, band interpolation and Boltzmann transport, 3 runs (30 atoms, 24 bands): from 6 s (106 irreducible k-points) to 10 s (722 irreducible k-points) on 4 vCPUs (AMD EPYC), summing to 23 s.", "Together these used 68 vCPU-hours."]}}